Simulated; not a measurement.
{"formula": "Cs2PdAt2Cl4", "space_group": "I4/mmm", "property": "Bader charges", "method": {"name": "r²SCAN+rVV10, with Bader's analysis of the density", "program": "our DFT code", "known_error": "In our tests on over 100 crystals, our DFT code's and VASP's mean charges of an element differed by 0.01 e in the median, and by about 0.3 e at most, in perchlorates, where our DFT code's match a calculation with all the electrons."}, "notes": ["A Bader charge is not an oxidation state: in a salt it's usually smaller, and in an alloy it also counts how the atoms share the space.", "Our own script averages the atoms' charges, and gives any maximum of the density on a bond between two like atoms of a non-metal or metalloid to those atoms.", "The values leave out spin–orbit coupling.", "The remaining notes are on the crystal's structure and ground state.", "Nearly all the compounds of At from which the hull is built are copies of like elements' compounds, so a missing competing phase is likelier than usual.", "Spin–orbit coupling, left out unless a result names it, is strong in At. In our r²SCAN tests it raised four astatides' formation energies by 0.2 eV per At atom, lowered KAtF₄'s by as much, and narrowed the astatides' gaps by up to 0.9 eV.", "The ground state's two gaps alone don't show whether spin–orbit coupling has inverted the bands.", "With spin–orbit coupling a gap in r²SCAN+rVV10 is usually too narrow, unless the bands are inverted, so it needn't be nearer the real one than the gap without."], "caution": "The crystal's structure or ground state is in some doubt; see the notes after the results.", "values": {"mean_charges_e": {"Cs": 0.86, "Pd": 0.64, "At": -0.05, "Cl": -0.57}, "mean_basin_volumes_Å3": {"Cs": 38.1, "Pd": 15.7, "At": 43.6, "Cl": 30.0}}, "structure": {"cell": {"a": 8.114, "c": 9.086}, "sites": [["Cs", "4d", 0, 0.5, 0.25], ["Pd", "2a", 0, 0, 0], ["At", "4e", 0, 0, 0.3354], ["Cl", "8h", 0.2018, 0.2018, 0]], "relaxed_in": "r²SCAN+rVV10", "starting_structure": "a guess, made by putting other elements into another crystal's structure, with its cell estimated from like compounds, by learned potentials and a fit to DFT's volumes"}, "ground_state": {"method": "r²SCAN+rVV10", "program": "our DFT code", "energy_above_hull_meV_per_atom": 0, "magnetic_order": "none"}, "notes_on_the_results": {"notes": ["The remaining notes are on the crystal's structure and ground state.", "In our tests on compounds of Rh, Ir, Pd, Pt or Au with oxygen or a halogen, so narrow a gap in r²SCAN+rVV10 was typically 45 to 65% narrower than HSE06's, which may itself be too wide."]}, "run_times": {"this_property": ["Our DFT code, r²SCAN+rVV10 single point with Bader charges (9 atoms, 5×5×5 k-mesh): 35 s on 4 vCPUs (Intel Xeon)."]}}